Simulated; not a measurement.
{"formula": "LaAu6Al4", "space_group": "P-6m2", "property": "orbital make-up of the electronic states", "method": {"name": "r²SCAN, with Löwdin's projections of the states", "program": "our DFT code", "known_error": "In our tests on 61 crystals, our DFT code and VASP agreed within 0.05 eV on a centre and 1 point on a share nine times in ten, but another choice of orbitals often changes a share by 10 to 60% of itself, and typically moves a centre by 0.1 eV, or by 0.3 for an early metal's d and 0.7 for a metal's p."}, "notes": ["Our DFT code projects the states on free atoms' orbitals, made orthogonal by Löwdin's method, and our own script averages over energy, so counts and shares are approximate.", "A shell's centre is the mean energy of the middle 80% of its filled states, over all its element's atoms, and its marks are the means around their 10% and 90% points. Its count includes its share of the bonds, so a formally empty shell has one too.", "Energies are from the Fermi level, and states are counted down to −12 eV, or −17 for La 5d and Al 3p. A shell may have gaps between its marks, so its centre is a mean and needn't be a level. Weight in a distant band can pull a mark far out, and the centre too.", "Densities of states are of both spins, and are converged to about 5%, except beside narrow peaks and in dips. Those at the Fermi level are averaged over about 0.1 eV, so beside a steep edge they take in its tail.", "The rest of the states lies in shells that aren't named, such as most elements' outer s, or in no orbital, as between the atoms. Most metals' empty p shells aren't projected on, so their neighbours' counts and shares take in part of that weight.", "The d shell of La is wide enough to take in part of the neighbours' states, so its weight in the filled states and at the Fermi level can be too high.", "The f shell of La is empty in the free atom, so its count is mixed in from other states, and its weight in the filled states and at the Fermi level depends much on the projection.", "These states are calculated without spin–orbit coupling, which would split Au 5d."], "structure": {"cell": {"a": 7.391, "c": 4.279}, "sites": [["La", "1a", 0, 0, 0], ["Au", "3j", 0.5339, 0.4661, 0], ["Au", "3k", 0.1966, 0.8034, 0.5], ["Al", "1c", "1/3", "2/3", 0], ["Al", "3k", 0.7978, 0.2022, 0.5]], "relaxed_in": "r²SCAN", "starting_structure": "a guess, made by putting other elements into another crystal's structure, and relaxing or resizing it with learned potentials"}, "values": {"filled_shells": {"La 5d": {"electrons_per_atom": 2.3, "centre_eV": -2.53, "lower_mark_eV": -6.7, "upper_mark_eV": -0.2}, "La 4f": {"electrons_per_atom": 0.2, "centre_eV": -2.26, "lower_mark_eV": -5.8, "upper_mark_eV": -0.2}, "Au 5d": {"electrons_per_atom": 9.6, "centre_eV": -5.29, "lower_mark_eV": -6.8, "upper_mark_eV": -3.8}, "Al 3p": {"electrons_per_atom": 2.4, "centre_eV": -3.98, "lower_mark_eV": -7.9, "upper_mark_eV": -0.6}}, "states_at_the_fermi_level_per_eV_per_atom": 0.35, "mean_states_per_eV_per_atom_in_ranges_from_the_fermi_level": {"−1.5 to 0 eV": 0.38, "−0.3 to 0 eV": 0.4, "0 to 0.3 eV": 0.3, "0 to 1.5 eV": 0.28}, "shares_at_the_fermi_level_percent": {"Al 3p": 36, "La 5d": 23, "Au 5d": 16, "La 4f": 2, "the rest": 23}, "states_at_the_fermi_level_per_eV_per_atom_of_its_element": {"La 5d": 0.88, "La 4f": 0.075, "Au 5d": 0.1, "Al 3p": 0.35}}, "ground_state": {"method": "r²SCAN", "program": "our DFT code", "energy_above_hull_meV_per_atom": 11, "magnetic_order": "none"}, "notes_on_the_results": {"notes": ["Within 1.5 eV of the Fermi level the density of states, per eV and atom and averaged over about 0.1 eV, is highest (0.49) at −1.20 eV. It stays above half of that from −2.33 to +0.33 eV, which reaches beyond those 1.5 eV. Within 1.5 eV of the Fermi level it is lowest (0.18) at +0.85 eV."]}, "run_times": {"this_property": ["Our DFT code, r²SCAN single point with density of states (11 atoms, 288 k-points, 1,500-point k-mesh for the density of states): 23 s on 16 vCPUs (AMD EPYC)."]}}